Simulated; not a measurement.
{"formula": "VMnCo4Ga2", "space_group": "R-3m", "property": "magnetic ground state among collinear orders", "method": {"name": "r²SCAN", "program": "dft", "known_error": "On metals of V to Ni other than oxides and halides in our tests, it told rightly whether a magnet has a net moment or is an antiferromagnet in 82 of 96, made strong magnets' net moments 14% too large on average, and gave moments to 13 of 22 that have no magnetic order. Its competing phases and elements may have used any of our builds. Put on one zero, their energies agreed within 0.13 meV per atom in nine of ten, but about one magnetic run in fifty ended in another state."}, "notes": ["The moments are spins alone, and a site's is that within a sphere whose radius is about 0.4 of its atom's shortest bond.", "A label such as Co1 counts that element's sites, in the structure's order.", "Plain r²SCAN's moments in the antiferromagnetic metals that we tested were about right where the measured ones are large, but 1 to 2 μB too high where those are about 2 μB or less. Plain r²SCAN also gives moments, small or large, to many metals that have no magnetic order."], "caution": "Some of these results are doubtful; see the notes after them.", "structure": {"cell": {"a": 4.051, "c": 19.766}, "sites": [["V", "3a", 0, 0, 0], ["Mn", "3b", 0, 0, 0.5], ["Co", "6c", 0, 0, 0.1219], ["Co", "6c", 0, 0, 0.3717], ["Ga", "6c", 0, 0, 0.2477]], "relaxed_in": "r²SCAN", "starting_structure": "a guess, made by putting other elements into another crystal's structure, and relaxing or resizing it with learned potentials"}, "values": {"magnetic_order": "antiferromagnetic", "kind_of_order_is_decided_in_this_method": true, "net_moment_μB_per_formula_unit": 0.0, "site_moments_μB": {"Mn": [3.28, -3.28], "Co1": [1.23, -1.23], "Co2": [1.18, -1.18], "Ga": [0.04, -0.04]}, "list_of_orders": [{"order": "the ground state's order (spins opposed in none of the Co1–Mn pairs at 2.49 Å, none of the Co2–Mn pairs at 2.51 Å and all of the Co2–Co2 pairs at 2.80 Å)", "energy_meV_per_magnetic_atom": -5.6}, {"order": "parallel spins on Mn with V opposed (1.0 μB on Co)", "energy_meV_per_magnetic_atom": 0}, {"order": "spins opposed in 1/3 of the Co1–Mn pairs at 2.49 Å, none of the Co2–Mn pairs at 2.51 Å and 1/3 of the Co2–Co2 pairs at 2.80 Å", "energy_meV_per_magnetic_atom": 73}, {"order": "spins opposed in all of the Co1–Mn pairs at 2.49 Å, all of the Co2–Mn pairs at 2.51 Å and all of the Co2–Co2 pairs at 2.80 Å", "energy_meV_per_magnetic_atom": 211}]}, "ground_state": {"method": "r²SCAN", "program": "dft", "energy_above_hull_meV_per_atom": 0}, "notes_on_the_results": {"notes": ["By their coarse meshes of k-points, the list's energies can be several meV off.", "Spins are parallel out to 2.54 Å, and opposed in all of the Co2–Co2 pairs at 2.79 Å and in none of the Co1–Co2 pairs at 2.86 Å.", "This is the lowest state found from 24 collinear starts. The list's distances and energies, per Mn or Co atom, are from rougher runs with fewer k-points, on the structure relaxed from parallel spins. With the two compared states relaxed and with the full k-points, this state lies 8.7 meV per Mn or Co atom below the state whose large Mn spins are parallel. The list leaves out further states, from +92 up."]}}